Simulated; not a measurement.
{"formula": "Ca4Pt2Cu", "space_group": "R-3m", "property": "plasma frequency and Fermi velocity", "method": {"name": "r²SCAN", "program": "The DFT code and BoltzTraP2 26.3.1", "known_error": "In our tests on 28 metals, its plasma frequencies missed the measured ones by 13% in the median and were mostly too high, most of all in the magnets Fe and FeSn, at 1.7 and 2.6 times the measured."}, "notes": ["BoltzTraP2 interpolated the bands from 132 irreducible k-points. The sums over the Fermi surface are at 300 K, without spin–orbit coupling. The plasma frequency is Drude's, unscreened. All electrons are taken to have one mean free path λ, which isn't calculated. Correlations that make electrons heavier are left out."], "values": {"plasma_frequency_eV": 3.4, "rms_fermi_velocity_1e5_m_per_s": 5.22, "resistivity_times_mean_free_path_1e-16_ohm_m2": 23.0, "lowest_plasma_frequency_eV": 3.26, "highest_plasma_frequency_eV": 3.47, "resistivity_times_mean_free_path_along_best_axis_1e-16_ohm_m2": 21.9, "resistivity_times_mean_free_path_along_worst_axis_1e-16_ohm_m2": 25.6}, "structure": {"cell": {"a": 4.922, "c": 24.051}, "sites": [["Ca", "6c", 0, 0, 0.1263], ["Ca", "6c", 0, 0, 0.3768], ["Pt", "6c", 0, 0, 0.2523], ["Cu", "3a", 0, 0, 0]], "relaxed_in": "r²SCAN", "starting_structure": "a guess, made by putting other elements into a known structure and scaling its cell"}, "ground_state": {"method": "r²SCAN", "program": "dft", "energy_above_hull_meV_per_atom": 67, "magnetic_order": "none"}, "notes_on_the_results": {"notes": ["The plasma frequency is 3.47 eV in the ab plane and 3.26 along c, with a root mean square of 3.40. On their own k-mesh, these sums have 0.39 states per eV and atom at the Fermi level.", "The resistivity times λ is 21.9 × 10⁻¹⁶ Ω m² in the ab plane and 25.6 along c, with a harmonic mean of 23.0."]}, "run_times": {"this_property": ["r²SCAN single point with band energies, 2 runs (7 atoms, 256 k-points): 11 s (bands at 58 k-points) and 15 s (bands at 132 k-points) on 4 vCPUs (AMD EPYC).", "r²SCAN single point with band energies (7 atoms, 256 k-points, bands at 320 k-points): 7 s on 16 vCPUs (AMD EPYC).", "BoltzTraP2, band interpolation and Boltzmann transport, 2 runs (7 atoms, 4 bands): 3 s (58 irreducible k-points) and 3 s (132 irreducible k-points) on 4 vCPUs (AMD EPYC).", "Together these used 4.0 vCPU-minutes."]}}